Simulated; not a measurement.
{"formula": "YPt3As", "space_group": "I4mm", "property": "plasma frequency and Fermi velocity", "method": {"name": "r²SCAN", "program": "The DFT code and BoltzTraP2 26.3.1", "known_error": "In our tests on 28 metals, its plasma frequencies missed the measured ones by 13% in the median and were mostly too high, most of all in the magnets Fe and FeSn, at 1.7 and 2.6 times the measured."}, "notes": ["BoltzTraP2 interpolated the bands from 187 irreducible k-points. The sums over the Fermi surface are at 300 K, without spin–orbit coupling. The plasma frequency is Drude's, unscreened. All electrons are taken to have one mean free path λ, which isn't calculated. Correlations that make electrons heavier are left out."], "values": {"plasma_frequency_eV": 3.87, "rms_fermi_velocity_1e5_m_per_s": 5.19, "resistivity_times_mean_free_path_1e-16_ohm_m2": 17.6, "lowest_plasma_frequency_eV": 3.83, "highest_plasma_frequency_eV": 3.96, "resistivity_times_mean_free_path_along_best_axis_1e-16_ohm_m2": 17.0, "resistivity_times_mean_free_path_along_worst_axis_1e-16_ohm_m2": 19.0}, "structure": {"cell": {"a": 4.028, "c": 11.259}, "sites": [["Y", "2a", 0, 0, 0], ["Pt", "2a", 0, 0, 0.4208], ["Pt", "4b", 0, 0.5, 0.2532], ["As", "2a", 0, 0, 0.6281]], "relaxed_in": "r²SCAN", "starting_structure": "a guess, made by putting other elements into a known structure and scaling its cell"}, "ground_state": {"method": "r²SCAN", "program": "dft", "energy_above_hull_meV_per_atom": 68, "magnetic_order": "none"}, "notes_on_the_results": {"notes": ["The plasma frequency is 3.83 eV in the ab plane and 3.96 along c, with a root mean square of 3.87. On their own k-mesh, these sums have 0.39 states per eV and atom at the Fermi level.", "The resistivity times λ is 17.0 × 10⁻¹⁶ Ω m² in the ab plane and 19.0 along c, with a harmonic mean of 17.6."]}, "run_times": {"this_property": ["r²SCAN single point with band energies, 3 runs (5 atoms, 512 k-points): from 16 s (bands at 87 k-points) to 28 s (bands at 320 k-points) on 4 vCPUs (AMD EPYC), summing to 66 s.", "BoltzTraP2, band interpolation and Boltzmann transport, 2 runs (5 atoms, 3 bands): 5 s (87 irreducible k-points) and 6 s (187 irreducible k-points) on 4 vCPUs (AMD EPYC).", "Together these used 5.1 vCPU-minutes."]}}